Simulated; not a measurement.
{"formula": "KCa3SbO6", "space_group": "R-3c", "property": "band gap", "method": {"name": "HSE06, without phonons or spin–orbit coupling, but for the values that name the coupling", "program": "dft", "known_error": "In our tests on crystals other than halides to which it gave 4 to 6 eV, HSE06 missed 14 measured band gaps by 0.4 eV on average, nearly always too narrow, and 28 edges of absorption by as much, either way."}, "notes": ["HSE06's band edges were sought on its k-mesh, at points where the ground state's bands lie at or near their edges, and where its own levels pointed to a narrower gap. So a place that symmetry doesn't fix is usually taken from those bands, and is only rough.", "The change that spin–orbit coupling makes to the gap is from HSE06 made self-consistent with it.", "Coordinates of k are in the reciprocal axes of the conventional cell."], "values": {"band_gap_eV": 4.8, "gap_type": "indirect", "valence_top_at": "near k = (0, 0, 1.12)", "conduction_bottom_at": "Γ", "least_direct_gap_eV": 4.93, "least_direct_gap_at": "Γ", "band_gap_with_spin_orbit_eV": 4.81, "least_direct_gap_with_spin_orbit_eV": 4.93}, "structure": {"cell": {"a": 9.339, "c": 11.984}, "sites": [["K", "6a", 0, 0, 0.25], ["Ca", "18e", 0.3494, 0, 0.25], ["Sb", "6b", 0, 0, 0], ["O", "36f", 0.0403, 0.1975, 0.4087]], "relaxed_in": "r²SCAN", "starting_structure": "a guess, made by putting other elements into a known structure and scaling its cell"}, "ground_state": {"method": "r²SCAN", "program": "dft", "energy_above_hull_meV_per_atom": 82, "band_gap_eV": 3.78, "band_gap_with_spin_orbit_eV": 3.78, "magnetic_order": "none"}, "run_times": {"this_property": ["HSE06 single point with band energies, 2 runs (22 atoms, 3×3×3 k-mesh): 9 s (bands at 1 k-point) and 16 s (bands at 4 k-points) on 16 vCPUs (AMD EPYC).", "HSE06+SOC single point with band energies (22 atoms, 3×3×3 k-mesh, bands at 1 k-point): 45 s on 32 vCPUs (AMD EPYC).", "Together these used 31 vCPU-minutes."]}}